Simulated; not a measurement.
{"film": "amorphous In–Ga–Zn oxide (In:Ga:Zn = 1:3:2)", "defect": "one added F", "series": "Added F atoms in amorphous In–Ga–Zn oxide (In:Ga:Zn = 1:3:2), from site to site", "method": "Plane-wave PAW DFT in our DFT code, at the one k-point (¼, ¼, ¼) and at the film's own fixed lattice. r²SCAN found the structures, with the middle of a smooth cutoff at 330 eV in the searches and then at 540 eV. HSE06, DD-PBE0 and HISS are single points at those structures, at 510 eV. DD-PBE0 has 1/ε∞ = 0.294 of exact exchange, by the film's calculated ε∞, and HISS is a double range-separated hybrid. An even number of electrons was relaxed without spin, and then tested for a lower magnetic state in r²SCAN, but not in the hybrids. \"HSE06, relaxed\" is no single point, but has each structure converged again in HSE06. At each charge DFT relaxed starting structures about the site. Where a first round of those gave a form of the wanted sort, with an even number of electrons, a learned potential proposed more. The lowest form of that sort was taken, which needn't be the lowest in the cell. Where hops were searched, it then settled, step by step, into any lower minimum that it reaches with its charge kept, either over less than 0.2 eV or, if that minimum is no hop away, by a way no higher than its lowest hop. The film wasn't annealed about it. Only the ion F⁻ was searched, between the film's atoms or in the place of an O that it pushes out. The first starts lay within about 3.5 Å of the chosen O, and were followed wherever they relaxed to. A hop moves the defect by over 1.5 Å, or changes which anions are bonded to each other. It keeps its charge all the way, and in r²SCAN has a barrier back of at least 0.15 eV. Ways on which the charge leaves for a band weren't aimed at, and don't count. A move of under 2.5 Å counts only if the ion both loses a metal and gains one. Changing places with an O was hardly searched. A hop may only cross the void that it's in, and leaving that can take several times as much, so the lowest doesn't show how mobile it is. A hop's barrier is r²SCAN's highest saddle over the start, with no zero-point energy or correction for images. Where it has several, those within 0.1 eV of that one were tested too, and some lower ones, as where its prefactor is large. Its rate adds the waiting time over any of them that lengthens the wait by a quarter or more in some method. An untested one may still be the slowest. A rate is along that one way, and counts no time in any minimum but the start. A hop's end may fall further. A single hop may be undone, so these aren't the activation energies of diffusion. Climbing-image nudged elastic bands (NEBs) ran towards the likeliest neighbouring minima. A saddle was sought at each hump, and any that converged was relaxed down both sides, until saddles, or NEBs with no hump, joined the two ends, or a few rounds had run. The lowest hops found are given, with each sort of end in turn. Rates are from harmonic transition-state theory with quantum modes and no thermal expansion, times Skodje and Truhlar's tunnelling factor for a parabolic barrier. A prefactor is one saddle's rate divided by exp(−barrier/kT), so it includes the zero-point energy, which the barrier leaves out. Every method's rate has r²SCAN's prefactor, in which any other mode within 15 cm⁻¹ of zero counts as 15. The modes are the whole cell's, at the lower cutoff. Structures and charges are r²SCAN's. A way that was still unjoined after a few rounds of NEBs was dropped, unless those put it under every joined hop, in which case more were run. In, Ga and Zn count as bonded to O, F or N within 2.65, 2.35 and 2.5 Å, and to Cl within 0.35 more. Two anions are bonded within 2.1 Å, or 2.3 with Cl. A metal's count of O leaves out an added O₂. Its bond to O is broken or made if it passes that length by 0.15 Å on both sides.", "film's_making": "The film is modelled by 8 cubic, periodic and stoichiometric cells of 168 atoms, with no surface and no hydrogen of their own. A learned potential cooled each from a melt, at 10 K/ps from 1,900 to 700 K, at no pressure. r²SCAN relaxed the cells to zero pressure, though a cube keeps a shear stress of about 1 GPa, and aged them: it put a vacancy (neutral, and +2) or a proton at each O, or a hydride beside each metal atom, relaxed, undid that and relaxed again, and kept any form that was over 0.04 eV lower with no O–O or metal–metal bond. A wider search can still find lower ones. A sputtered or ALD film isn't made so, and its structure may differ.", "known_errors": "At 14 sites of seven such defects in two compositions, r²SCAN's search was repeated with about twice the starts and paths. Two, of F and Cl in an O's place, found lower starts and hadn't ended. Of the others' 14 lowest barriers, eight stayed within 0.05 eV, and six fell, by 3 to 23%, so a lower hop is often missed. Converged again in cells four times as large, in r²SCAN at the lower cutoff, 13 barriers moved by 0.06 eV (root mean square; 4% of their mean), and one of them by about 20%. Another, which moves 26 atoms, didn't converge there. At the same structures, 94 r²SCAN barriers, none of them O₂'s, differed in VASP by 0.05 eV (root mean square; 4% of their mean), and the oxide ion's by 9%. Against the RPA at the same structures, 131 barriers of F, Cl, N₂ and the oxide ion differed by 8% in r²SCAN, 4% in HSE06, 5% in DD-PBE0 and 14% in HISS (root mean squares, over their mean of 1.3 eV). These defects' prefactors weren't tested, and nor was the harmonic approximation.", "lab_check": "We know of no measured barrier or rate that is surely this defect's, so these values are unchecked.", "cell": {"atoms": "In12 Ga36 Zn24 O96", "side_Å": 12.77, "film's_density_g/cm³": 5.48}, "site": "cell 6, site 122, an O that was chosen at random, apart from its cell's others", "charges": [{"charge": "−1", "start": {"it_is": "a fluoride ion", "its_anions": [{"atom": "F", "its_metals_(and_how_many_O_each_has)": "Zn at 2.04 Å (4 O), In at 2.22 Å (4 O), In at 2.23 Å (5 O)", "Bader_charge_e": -0.79}]}, "search": "21 relaxations at neighbouring places, 30 NEBs and 33 saddles, some of which may be the same", "hops": [{"hop": "F moves to another place", "its_move_Å": 4.05, "its_metals": {"kept": "In", "lost": "InZn", "gained": "Ga"}, "saddles_on_the_way": 1, "film's_change": {"furthest_move": "F by 4.05 Å", "move_over_0.5_Å": "1 F"}, "saddle": {"its_unstable_mode_moves_most": "F", "its_anions": [{"atom": "F", "its_metals_(and_how_many_O_each_has)": "In at 2.09 Å (4 O)", "Bader_charge_e": -0.81}], "atoms_within_3.5_Å_of_the_moving_F_xyz": "F 0.00 0.00 0.00; In -1.61 -1.20 -0.56; O -0.07 -1.88 -1.73; O 0.14 2.48 0.63; Ga 1.53 2.07 -0.48; Zn 1.39 -0.82 -2.08; O 2.41 0.47 -0.96; O -0.30 -0.55 2.69; In 0.27 1.47 2.54; O -2.80 -0.33 0.89; Ga 2.95 -0.42 0.63; Zn 0.83 -1.96 2.23; O 2.45 0.76 1.95; O 2.26 -2.11 0.97; O -2.60 -0.36 -2.21", "imaginary_wavenumber_cm⁻¹": 86}, "end": {"it_is": "a fluoride ion", "its_anions": [{"atom": "F", "its_metals_(and_how_many_O_each_has)": "Ga at 2.00 Å (4 O), In at 2.24 Å (4 O)", "Bader_charge_e": -0.8}]}, "end_over_the_start_eV": {"r²SCAN": 0.1, "HSE06": 0.07, "DD-PBE0": 0.09, "HISS": 0.09, "HSE06, relaxed": 0.07}, "barrier_eV": {"r²SCAN": 0.87, "HSE06": 0.88, "DD-PBE0": 0.92, "HISS": 0.97, "HSE06, relaxed": 0.88}, "barrier's_range_across_methods": {"eV": 0.09, "percent_of_their_mean": 10}, "zero-point_change_eV": -0.02, "rates": {"100 °C": {"prefactor_THz": 11.0, "log10_of_the_rate_per_second": {"r²SCAN": 1.2, "HSE06": 1.1, "DD-PBE0": 0.6, "HISS": -0.1, "HSE06, relaxed": 1.1}, "range_in_decades": 1.3}, "250 °C": {"prefactor_THz": 10.0, "log10_of_the_rate_per_second": {"r²SCAN": 4.6, "HSE06": 4.5, "DD-PBE0": 4.2, "HISS": 3.7, "HSE06, relaxed": 4.5}, "range_in_decades": 0.9}, "400 °C": {"prefactor_THz": 10.0, "log10_of_the_rate_per_second": {"r²SCAN": 6.5, "HSE06": 6.4, "DD-PBE0": 6.1, "HISS": 5.8, "HSE06, relaxed": 6.4}, "range_in_decades": 0.7}}}, {"hop": "F moves to another place", "its_move_Å": 3.98, "its_metals": {"kept": "none", "lost": "In2Zn", "gained": "Ga2Zn"}, "saddles_on_the_way": 1, "film's_change": {"furthest_move": "F by 3.98 Å", "move_over_0.5_Å": "1 F, 3 O and 1 In", "bonds_made": "1 In–O"}, "saddle": {"its_unstable_mode_moves_most": "F", "its_anions": [{"atom": "F", "its_metals_(and_how_many_O_each_has)": "Ga at 1.90 Å (4 O), Zn at 2.11 Å (4 O)", "Bader_charge_e": -0.8}], "atoms_within_3.5_Å_of_the_moving_F_xyz": "F 0.00 0.00 0.00; Ga 1.14 1.27 0.83; Zn -0.33 0.93 -1.86; O 1.11 -0.28 2.07; O 0.59 2.35 -0.78; O -2.00 0.13 -1.65; Zn -0.81 -0.16 2.48; Ga 1.45 -1.91 1.24; O -0.07 -1.70 -2.12; O 2.86 1.15 0.23; O 0.25 -3.08 0.54; O 1.32 0.49 -2.88; O -2.06 1.23 2.32; O 0.68 2.57 2.12", "imaginary_wavenumber_cm⁻¹": 92}, "end": {"it_is": "a fluoride ion", "its_anions": [{"atom": "F", "its_metals_(and_how_many_O_each_has)": "Ga at 2.00 Å (5 O), Ga at 2.12 Å (4 O), Zn at 2.33 Å (5 O)", "Bader_charge_e": -0.81}]}, "end_over_the_start_eV": {"r²SCAN": 0.51, "HSE06": 0.52, "DD-PBE0": 0.54, "HISS": 0.55, "HSE06, relaxed": 0.52}, "barrier_eV": {"r²SCAN": 1.2, "HSE06": 1.21, "DD-PBE0": 1.24, "HISS": 1.34, "HSE06, relaxed": 1.21}, "barrier's_range_across_methods": {"eV": 0.14, "percent_of_their_mean": 11}, "zero-point_change_eV": -0.01, "rates": {"100 °C": {"prefactor_THz": 25.0, "log10_of_the_rate_per_second": {"r²SCAN": -2.9, "HSE06": -3.0, "DD-PBE0": -3.4, "HISS": -4.7, "HSE06, relaxed": -3.0}, "range_in_decades": 1.8}, "250 °C": {"prefactor_THz": 24.0, "log10_of_the_rate_per_second": {"r²SCAN": 1.8, "HSE06": 1.7, "DD-PBE0": 1.4, "HISS": 0.5, "HSE06, relaxed": 1.7}, "range_in_decades": 1.3}, "400 °C": {"prefactor_THz": 24.0, "log10_of_the_rate_per_second": {"r²SCAN": 4.4, "HSE06": 4.3, "DD-PBE0": 4.1, "HISS": 3.4, "HSE06, relaxed": 4.3}, "range_in_decades": 1.0}}}], "barriers_of_the_other_hops_that_were_found,_in_r²SCAN_at_the_lower_cutoff_eV": [1.37, 1.7, 1.94, 2.14, 2.27], "notes": ["r²SCAN's search also met a minimum 0.16 eV under the start, with the defect 4.4 Å away and 8 of the atoms moved by over 0.5 Å."]}], "note_on_the_runs": "A run of rough relaxations has up to four, with the time of all and the steps of the longest.", "run_times": ["rough r²SCAN relaxations of a search, in our DFT code, 6 runs (169 atoms): 186 to 1,673 s each on 4 vCPUs (AMD EPYC, Intel Xeon).", "rough r²SCAN bands, with their saddles and descents, in our DFT code, 30 runs (169 atoms): 550 to 6,987 s each on 4 vCPUs (AMD EPYC, Intel Xeon).", "r²SCAN saddle search and single point, in our DFT code, 2 runs (169 atoms): 221 to 993 s each on 8 vCPUs (AMD EPYC, Intel Xeon).", "single points in HSE06, DD-PBE0, HISS, with the search for lower states, in our DFT code, 4 runs (169 atoms): 38 to 53 s each on one H100.", "HSE06 saddle search and single point, in our DFT code, 2 runs (169 atoms): 26 to 27 s each on one H100.", "r²SCAN relaxation and single point, in our DFT code, 2 runs (169 atoms): 232 to 622 s each on 8 vCPUs (Intel Xeon).", "HSE06 relaxation and single point, in our DFT code, 2 runs (169 atoms): 23 to 36 s each on one H100.", "the whole cell's rough r²SCAN force constants, by finite differences, in our DFT code, 3 runs (169 atoms): 213 to 239 s each on one H100."]}